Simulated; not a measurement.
{"reaction": "Pt(NH2)F5 + NH3 → Pt(NH2)2F4 + HF", "what": "Protolysis in the gas: the NH2 of NH3 takes the place of F on Pt, and that leaves with its H.", "about": "One reaction of two uncharged molecules in the gas. The first is a precursor for atomic layer or chemical vapour deposition, a fragment of one or the product of its earlier exchanges, and the other a co-reactant, etchant, by-product or radical that it may meet. Such reactions run where doses overlap, and are only analogues of those on a surface. The reaction was listed by rule, so the same pair may react faster in another way, and its molecules may never have been made. Each is taken as a monomer, though some, such as BH3 and many of Al's, dimerise. Formulas show which atoms are joined, and no multiple bonds.", "method": {"program": "PySCF 2.15.1, in Gaussian basis sets with density fitting. Elements beyond Kr have scalar-relativistic core potentials, and lighter ones no relativity.", "search": "The learned potential OrbMol-v2 searched each molecule's shapes, conformers and spins. It sought the path from random guesses with the bonds half made, and by drawing the free molecules together, and followed each saddle down on both sides. Isomers of one complex are taken to interconvert freely.", "structures": "The lowest few forms of each molecule and the lowest path's saddles were relaxed in ωB97X-D3(BJ), in def2-TZVP with def2-SVP on C and H. So were that path's intermediates, and the reactants' complex and the deepest one where the potential binds them by over 34 kJ/mol, in one whole spin. That functional also gave the harmonic vibrations (by finite differences), the dipoles, the Mayer bond orders and the Hirshfeld charges, whose free atoms are spherical, spin-restricted Hartree–Fock ones.", "energies": "Single points on those structures in def2-TZVPD, with no counterpoise correction. ωB97M-V is the main method, and each molecule has the spin that is lowest in it. Open shells are unrestricted, and so is a singlet saddle, pair's complex or molecule with a partly filled d shell, where ωB97X-D3(BJ) finds that lower. Those states were tested for stability only in that functional, from which the others start. The d⁰ molecules of Cr, Ru and Os were tested too, unless a doubt says otherwise, but are taken as open shells only where all four functionals prefer that by 8 kJ/mol or more, since exact exchange favours it. Other singlet molecules are restricted and untested. r²SCAN has no exact exchange, and usually puts barriers too low. Spin–orbit coupling is left out, but for the levels of free O, OH and halogen atoms, which are from separate first-order PBE0 runs in our DFT code.", "thermal_terms": "Ideal gases at 1 bar, of rigid rotors with unscaled harmonic vibrations, each in one conformer. The entropy of modes under about 100 cm⁻¹ is damped by Grimme's formula. All the methods share these terms.", "rates": "Transition-state theory from the free reactants over each saddle, with Eckart's tunnelling. That is in series with their meeting, as hard spheres 5 Å across, and with the products' parting, by detailed balance with such a meeting (or for a single product, with its falling apart at kT/h). They're forward rates, in the limit of high pressure, with any complex in a steady state. An error of 10 kJ/mol changes one eightfold at 300 °C. The shared entropies' error can be tenfold too, and isn't in the spread."}, "known_errors": ["Against measurements on small molecules, ωB97M-V missed three of our five marks. Its reaction enthalpies are off by 7 kJ/mol on average (8%) in 27 cases with no transition metal, which passed, and by 20 (24%) in 14 with one, which missed. Its 16 rates of abstraction are off threefold on average, which passed. Its 12 other rates are off twentyfold, and their changes between like cases by 106%, which missed. The worst are its only two of transition metals: Ti(NMe2)4 with NH3 is ten million times too slow, for no known reason, and Fe(CO)4 with H2, which changes spin, 20,000 times too fast. Its 20 activation energies are off by 7 kJ/mol (42%), which missed. In that order CCSD(T), which lacks that Ti case, is off by 6%, 16%, elevenfold, eightfold and 21%. Four more cases have no calculated rate. Nearly all the rates are of silanes and germanes, and none is of Mo, W, Ru, Rh or Ir, nor of an exchange between centres, a silylation, an addition to an oxo or a transfer of O.", "In 47 random cases with a rate, most of them small, a separate search from other random starts gave one over ten times higher in 1 (2%), by 300,000 times, and over ten times lower in 2.", "DFT refines only the potential's lowest saddle for a stage, unless that fails. "], "molecules": {"Pt(NH2)F5": {"spin": "triplet", "other_spins_over_it_kJ_mol": {"singlet, as one determinant that mixes spins (⟨S²⟩ is 1.01 in ωB97M-V), so the pure spin's gap can be twice this": {"ωB97M-V": 3.3, "PW6B95-D3(BJ)": 4.5, "PBE0-D3(BJ)": 4.8, "r²SCAN-D4": 6.9}}, "reacting_bonds": ["Pt–F 1.88 Å, order 0.78"], "charges_e": ["Pt +0.90"], "dipole_D": 7.77, "symmetry_number": 2}, "NH3": {"spin": "singlet", "reacting_bonds": ["H–N 1.01 Å, order 1.00"], "dipole_D": 1.7, "symmetry_number": 3}, "Pt(NH2)2F4": {"spin": "singlet", "other_spins_over_it_kJ_mol": {"triplet": {"ωB97M-V": 4.4, "PW6B95-D3(BJ)": 7.0, "PBE0-D3(BJ)": 6.8, "r²SCAN-D4": 12.9}}, "reacting_bonds": ["Pt–N 1.92 Å, order 0.96"], "charges_e": ["Pt +0.76"], "dipole_D": 9.09, "symmetry_number": 2}, "HF": {"spin": "singlet", "reacting_bonds": ["H–F 0.93 Å, order 0.97"], "dipole_D": 1.9, "symmetry_number": 1}}, "reaction_enthalpy_at_298_K_kJ_mol": {"ωB97M-V": -128.5, "PW6B95-D3(BJ)": -120.3, "PBE0-D3(BJ)": -119.4, "r²SCAN-D4": -89.0, "range": "39.5 kJ/mol, 35% of their mean size", "signs": "agree"}, "of_which_zero_point_kJ_mol": -5.5, "reaction_entropy_at_298_K_J_mol_K": -12.2, "ωB97M-V_reaction_free_energy_at_1_bar_kJ_mol": {"100 °C": -124.0, "200 °C": -123.1, "300 °C": -122.3, "400 °C": -121.8}, "paths": [{"whole_spin": "singlet", "tries": 264, "path": "The lowest found, which DFT didn't confirm whole, so it has no rate. A lower one may exist.", "stages": [{"no_saddle_in_DFT": "The potential has one between the reactants' complex and the products' complex. DFT converged no saddle from it.", "electronic_energy_of_the_potentials_saddle_over_the_free_reactants_kJ_mol": {"ωB97M-V": 1.0, "PW6B95-D3(BJ)": -11.7, "PBE0-D3(BJ)": -5.0, "r²SCAN-D4": -13.9, "range": "14.9 kJ/mol, of values near zero", "signs": "too near zero to tell"}}]}, {"whole_spin": "triplet", "tries": 360, "path": "The lowest found. A lower one may exist.", "stages": [{"saddle_between": "the reactants' complex and the products' complex, by descents in DFT", "imaginary_mode_cm-1": "204i", "enthalpy_over_the_free_reactants_at_298_K_kJ_mol": {"ωB97M-V": -12.4, "PW6B95-D3(BJ)": 1.4, "PBE0-D3(BJ)": 8.4, "r²SCAN-D4": 35.1, "range": "47.5 kJ/mol, 332% of their mean size", "signs": "differ"}, "of_which_zero_point_kJ_mol": -2.5, "entropy_at_298_K_J_mol_K": -124.2, "parting": ["Pt–F 2.74 Å, order 0.15", "H–N 1.71 Å, order 0.09"], "forming": ["Pt–N 2.62 Å, order 0.17", "H–F 0.95 Å, order 0.88"], "charge_on_the_first_reactants_atoms_e": -0.31, "spin_on_them": 1.09, "structure_Å": "Pt 0.00 0.00 0.00; F -1.72 0.46 2.08; F -1.66 -0.59 -0.70; F -0.58 1.82 -0.01; F 1.56 0.50 0.99; F 0.68 -1.82 -0.16; N 0.72 0.36 -1.64; H 0.59 1.30 -2.01; H 1.15 -0.39 -2.16; N -0.01 -1.48 2.16; H 0.96 -1.39 2.46; H -1.24 -0.30 2.37; H -0.18 -2.47 1.96"}], "lowest_complexes_found": [{"what": "the products' complex", "enthalpy_over_the_free_reactants_at_298_K_kJ_mol": {"ωB97M-V": -191.3, "PW6B95-D3(BJ)": -178.5, "PBE0-D3(BJ)": -181.2, "r²SCAN-D4": -154.1, "range": "37.2 kJ/mol, 21% of their mean size", "signs": "agree"}, "entropy_at_298_K_J_mol_K": -133.8, "parting": ["Pt–F 3.26 Å, order 0.00", "H–N 2.71 Å, order 0.00"], "forming": ["Pt–N 1.94 Å, order 0.93", "H–F 0.98 Å, order 0.81"], "other_bonds_between_the_two": ["F–H 1.46 Å, order 0.18"], "charge_on_the_first_reactants_atoms_e": -0.39, "spin_on_them": 1.17}, {"what": "the reactants' complex", "enthalpy_over_the_free_reactants_at_298_K_kJ_mol": {"ωB97M-V": -130.8, "PW6B95-D3(BJ)": -118.3, "PBE0-D3(BJ)": -111.9, "r²SCAN-D4": -91.6, "range": "39.2 kJ/mol, 35% of their mean size", "signs": "agree"}, "entropy_at_298_K_J_mol_K": -135.7, "parting": ["Pt–F 1.96 Å, order 0.59", "H–N 1.03 Å, order 0.92"], "forming": ["Pt–N 3.09 Å, order 0.03", "H–F 1.76 Å, order 0.08"], "other_bonds_between_the_two": ["F–N 2.18 Å, order 0.25"], "charge_on_the_first_reactants_atoms_e": -0.49, "spin_on_them": 1.18}]}], "rates": {"whole_spin": "triplet", "caution": "The singlet path has no rate, and may lie lower, so the real rate may be far higher than the one given.", "°C": [100, 200, 300, 400], "log10_rate_constant_cm3_per_molecule_and_s": {"ωB97M-V": [-11.2, -11.4, -11.5, -11.5], "PW6B95-D3(BJ)": [-13.1, -12.9, -12.7, -12.6], "PBE0-D3(BJ)": [-14.1, -13.7, -13.4, -13.1], "r²SCAN-D4": [-17.8, -16.6, -15.8, -15.2], "range": [6.6, 5.2, 4.3, 3.7]}, "ωB97M-V_log10_chance_per_collision": [-2.0, -2.2, -2.3, -2.4], "ωB97M-V_limited_at_300_°C_by": "a saddle", "ωB97M-V_tunnelling_factor_at_the_highest_saddle": [1.0, 1.0, 1.0, 1.0]}, "doubts": ["The singlet path has no rate, and may lie lower, so the real rate may be far higher than the one given.", "An open 5d shell has strong spin–orbit coupling, which is left out, and can move these energies by tens of kJ/mol.", "Some of these results are doubtful; see the notes after them."], "notes_on_the_results": {"doubts": ["Pt(NH2)2F4 mixes spins (⟨S²⟩ is 0.92 in ωB97M-V, for 0), so one determinant describes it poorly, and nothing was projected out.", "In ωB97X-D3(BJ) Pt(NH2)2F4 has a singlet form at least 55 kJ/mol lower, in which a new F–N bond has formed and a ligand has left the Pt, so it may not last.", "The rate is the triplet path's, which the products in their lowest spins can reach only by a change of spin. That crossing wasn't calculated, and can make it far slower, unless they can first form in that spin at little cost.", "Its highest saddle lies below the free reactants in electronic energy, where transition-state theory overstates the rate. No barrier was sought on the way into the complex before it."]}, "run_times": ["search over shapes, conformers and spins, with the learned potential OrbMol-v2, 4 runs (2 to 11 atoms): 12 to 108 s each on 4 vCPUs (AMD EPYC).", "ωB97X-D3(BJ) relaxations and vibrations, and single points in four functionals, in PySCF, 2 runs (9 to 11 atoms): 3,005 to 3,212 s each on 8 vCPUs (AMD EPYC).", "ωB97X-D3(BJ) relaxations and vibrations, and single points in four functionals, in PySCF, 2 runs (2 to 4 atoms): 10 to 16 s each on 4 vCPUs (AMD EPYC).", "search for a reaction's path, with the learned potential OrbMol-v2, 4 runs (13 atoms): 202 to 1,034 s each on 16 vCPUs (AMD EPYC, Intel Xeon).", "ωB97X-D3(BJ) saddle search and vibrations, and single points in four functionals, in PySCF, 2 runs (13 atoms): 3,303 to 5,577 s each on 8 vCPUs (AMD EPYC).", "ωB97X-D3(BJ) relaxation of a complex, its vibrations, and single points in four functionals, in PySCF, 2 runs (13 atoms): 2,081 to 2,520 s each on 8 vCPUs (AMD EPYC, Intel Xeon)."]}